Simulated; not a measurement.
{"series": "The 180° wall on (010), with the tetragonal pattern reversed and the polar layers in register, which is locally Pbca, moving so that the threefold oxygens pass through the cations' plane, into the next tetrahedron along c, in HfO₂, with Al in place of Hf, with a charge of −1, at (0, 0, 0) of the non-polar parent's cell", "what_changes": "the biaxial strain", "about": "These values are gathered from the members' own records, and the series may have further members that aren't given here. A pair of members is compared in the methods that have both. The methods disagree on it if two put it in opposite orders, each by more than any stated margin, and it's otherwise too close to tell if one is within that margin. Signs are counted likewise. A percentage is null where the mean size is within the margin. Agreement between methods doesn't show that they're right.", "quantities": [{"quantity": "the defect's binding energy to the wall, in eV", "methods_and_checks": ["Plane-wave PAW DFT at 0 K in the DFT code. The structures are r²SCAN+rVV10's, and the other methods are single points on those, scaled to their own lattices. No measured binding energy was found. In cells of 1.5 to 2.25 times the area, those of 54 cases in wurtzites changed on average by 7% of their mean size (one more took another form), three in PbTiO₃ by 27% and nine in HfO₂ by 23%."], "members": [{"member": "−2%", "r²SCAN": 0.02, "PBEsol": 0.018, "LDA": 0.017, "HSE06": 0.021}, {"member": "0%", "r²SCAN": 0.012, "PBEsol": 0.01, "LDA": 0.01}, {"member": "+1%"}]}, {"quantity": "the barrier of the step through the defect, as the mean of its two directions, less the clean wall's, in eV", "methods_and_checks": ["Plane-wave PAW DFT at 0 K in the DFT code. The structures are r²SCAN+rVV10's, and the other methods are single points on those, scaled to their own lattices. These barriers are for a periodic cell, and none has been checked against a measurement. In AlN eight defects' effects on one changed by 100% of their mean size, on average, in a cell of twice the area."], "members": [{"member": "−2%", "r²SCAN+rVV10": -0.039, "r²SCAN": -0.042, "PBEsol": -0.054, "LDA": -0.084, "HSE06": -0.06}, {"member": "0%", "r²SCAN+rVV10": -0.025, "r²SCAN": -0.028, "PBEsol": -0.042, "LDA": -0.069, "HSE06": -0.046}, {"member": "+1%", "r²SCAN+rVV10": -0.06, "r²SCAN": -0.094, "PBEsol": -0.061, "LDA": -0.072, "HSE06": -0.144}], "agreement": {"margin": 0.02, "all methods": {"on_each_member's_sign": {"agree": 3, "disagree": 0}, "on_each_pair's_order": {"agree": 0, "disagree": 0, "too_close_to_tell": 3}}, "r²SCAN against r²SCAN+rVV10": {"on_each_member's_sign": {"agree": 3, "disagree": 0}, "on_each_pair's_order": {"agree": 2, "disagree": 0, "too_close_to_tell": 1}, "mean_difference": -0.0133, "mean_absolute_difference_as_percent_of_the_mean_size": 32.3, "mean_absolute_difference_in_changes_between_members_as_percent_of_their_mean_size": 88.6}, "PBEsol against r²SCAN+rVV10": {"on_each_member's_sign": {"agree": 3, "disagree": 0}, "on_each_pair's_order": {"agree": 0, "disagree": 0, "too_close_to_tell": 3}, "mean_absolute_difference_as_percent_of_the_mean_size": 26.6, "mean_absolute_difference_in_changes_between_members_as_percent_of_their_mean_size": 45.7}, "LDA against r²SCAN+rVV10": {"on_each_member's_sign": {"agree": 3, "disagree": 0}, "on_each_pair's_order": {"agree": 0, "disagree": 0, "too_close_to_tell": 3}, "mean_difference": -0.0337, "mean_absolute_difference_as_percent_of_the_mean_size": 81.5, "mean_absolute_difference_in_changes_between_members_as_percent_of_their_mean_size": 94.3}, "HSE06 against r²SCAN+rVV10": {"on_each_member's_sign": {"agree": 3, "disagree": 0}, "on_each_pair's_order": {"agree": 2, "disagree": 0, "too_close_to_tell": 1}, "mean_difference": -0.042, "mean_absolute_difference_as_percent_of_the_mean_size": 101.6, "mean_absolute_difference_in_changes_between_members_as_percent_of_their_mean_size": 180.0}}}, {"quantity": "the highest climb to pass the defect, in the harder direction, less the clean wall's barrier, in eV", "methods_and_checks": ["Plane-wave PAW DFT at 0 K in the DFT code. The structures are r²SCAN+rVV10's, and the other methods are single points on those, scaled to their own lattices. These barriers are for a periodic cell, and none has been checked against a measurement. In AlN eight defects' effects on one changed by 100% of their mean size, on average, in a cell of twice the area."], "members": [{"member": "−2%", "r²SCAN+rVV10": 0.224, "r²SCAN": 0.243, "PBEsol": 0.183, "LDA": 0.16, "HSE06": 0.249}, {"member": "0%", "r²SCAN+rVV10": 0.25, "r²SCAN": 0.271, "PBEsol": 0.212, "LDA": 0.192, "HSE06": 0.282}, {"member": "+1%", "r²SCAN+rVV10": 0.296, "r²SCAN": 0.342, "PBEsol": 0.273, "LDA": 0.228, "HSE06": 0.358}], "agreement": {"margin": 0.02, "all methods": {"on_each_member's_sign": {"agree": 3, "disagree": 0}, "on_each_pair's_order": {"agree": 3, "disagree": 0}}, "r²SCAN against r²SCAN+rVV10": {"on_each_member's_sign": {"agree": 3, "disagree": 0}, "on_each_pair's_order": {"agree": 3, "disagree": 0}, "mean_difference": 0.0287, "mean_absolute_difference_as_percent_of_the_mean_size": 11.2, "mean_absolute_difference_in_changes_between_members_as_percent_of_their_mean_size": 37.5}, "PBEsol against r²SCAN+rVV10": {"on_each_member's_sign": {"agree": 3, "disagree": 0}, "on_each_pair's_order": {"agree": 3, "disagree": 0}, "mean_difference": -0.034, "mean_absolute_difference_as_percent_of_the_mean_size": 13.2, "mean_absolute_difference_in_changes_between_members_as_percent_of_their_mean_size": 25.0}, "LDA against r²SCAN+rVV10": {"on_each_member's_sign": {"agree": 3, "disagree": 0}, "on_each_pair's_order": {"agree": 3, "disagree": 0}, "mean_difference": -0.0633, "mean_absolute_difference_as_percent_of_the_mean_size": 24.7, "mean_absolute_difference_in_changes_between_members_as_percent_of_their_mean_size": 13.9}, "HSE06 against r²SCAN+rVV10": {"on_each_member's_sign": {"agree": 3, "disagree": 0}, "on_each_pair's_order": {"agree": 3, "disagree": 0}, "mean_difference": 0.0397, "mean_absolute_difference_as_percent_of_the_mean_size": 15.5, "mean_absolute_difference_in_changes_between_members_as_percent_of_their_mean_size": 51.4}}}]}